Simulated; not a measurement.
{"material": "Pbca ZnAs(010) on Pm-3m SrTiO₃(110)", "family": "junctions of semiconductors and insulators", "design": {"substrate": "SrTiO3", "film": "ZnAs", "fit": 1}, "method": "One abrupt interface between two stoichiometric slabs in vacuum, at 0 K, with the film strained to the substrate. Indices are on the axes of each space group's standard setting. Each crystal was relaxed beforehand in r²SCAN+rVV10 in VASP. The learned potential PET-MAD ranked its faces and endings, and with D3 chose the arrangement, and but for magnetic metals and some other magnets set the film's thinning and inner displacements and each slab's far face, which DFT holds as they are. r²SCAN+rVV10 in our DFT code (PAW, 480 eV, dipole correction) relaxed up to 6 Å on each side of the interface, and the same atoms of each slab alone, for up to three pairs of endings. The values are those of the pair with the highest work of separation less the cost of its two cuts, which is the potential's less what the bare slabs gain in DFT. Band edges are those of the unstrained bulk crystals in HSE06, plus any spin–orbit shift, lined up by the atoms' potentials in each slab's middle, and followed to the interface along any field there. The spin–orbit shifts of SrTiO₃ and ZnAs are from r²SCAN in VASP.", "check_against_measurements": {"summary": "The valence offsets were compared with published measurements on 103 pairs, whatever face was measured, and the conduction offsets on 40, many of them derived from measured gaps. They were 0.91 and 0.93 eV off (root mean square). Half of the valence offsets were within 0.38 eV, but 19 missed by over 1 eV, and the worst by 3.9 eV. Sorted afterwards, those with a face that is said to be made neutral by a partly filled plane, or with a warning of a field, did no better than predicting no change, and those with a gap of over 6 eV were about 1.2 eV off. The work and the dipole are unchecked. About a fifth of the library was added after this comparison: most of its magnets, ordered alloys and semimetals, every crystal of over 24 atoms, and those with Pr, Nd or a noble gas.", "properties": {"valence offset": {"bar": "missed, with a mean error in a change of 0.92 eV, against a bar of 0.35 and 1.76 for predicting no change", "least_change_taken_as_resolved": "0.95 eV"}, "conduction offset": {"bar": "missed, with a mean error in a change of 0.70 eV, against a bar of 0.35 and 1.42 for predicting no change", "least_change_taken_as_resolved": "0.95 eV"}}}, "warnings": ["Nothing tests how far the two crystals would react in time, or whether this interface could be grown. Other faces, endings or oxygen contents can give very different values."], "caution": "Some of these results are doubtful; see the notes after them.", "substrate": {"formula": "SrTiO3", "space_group": "Pm-3m", "lattice_lengths_A": [3.902, 3.902, 3.902], "face": "(110)", "cells_in_the_ending": 1, "outer_planes_before_relaxing": "O, SrTiO at 1.4 Å, O₂ at 2.8 Å (the cut goes through a plane of O₂, and leaves it partly filled, with O)", "on_the_relaxed_bare_face": "each element's outermost atom lies at a depth of 0.0 Å for O, 1.0 Å for Ti and 1.0 Å for Sr", "hse06_gap_eV": 3.34, "r2scan_rvv10_gap_without_spin_orbit_coupling_eV": 2.27, "spin_orbit_coupling_included": true, "bare_ionisation_energy_eV": 7.16, "bare_electron_affinity_eV": 3.83}, "film": {"formula": "ZnAs", "space_group": "Pbca", "lattice_lengths_A": [5.661, 7.215, 7.531], "face": "(010)", "cells_in_the_ending": 1, "outer_planes_before_relaxing": "Zn₂, As₂ at 0.3 Å, As₂ at 1.4 Å, Zn₂ at 1.7 Å", "on_the_relaxed_bare_face": "each element's outermost atom lies at a depth of 0.0 Å for As and 0.7 Å for Zn", "note": "The lattice lengths are the unstrained crystal's, and the bare levels the strained film's.", "hse06_gap_eV": 0.91, "r2scan_rvv10_gap_without_spin_orbit_coupling_eV": 0.78, "spin_orbit_coupling_included": true, "bare_ionisation_energy_eV": 4.84, "bare_electron_affinity_eV": 3.93}, "fit": "1 cell of ZnAs(010) on 2 of SrTiO₃(110), with [100] along [1-10], in 43.1 Å² and 126 atoms; the film is strained by +3.6% and −2.5% in the plane and +0.1% along its normal", "values": {"valence_offset_eV": 2.36, "conduction_offset_eV": -0.07, "work_of_separation_J_per_m2": 0.45, "shortest_distance_across_A": 1.82, "interface_dipole_eV": 0.04, "alignment": "between types I and II, as the two conduction edges are nearly level"}, "standard_errors": {}, "definitions": {"valence_offset_eV": "The film's valence edge less the substrate's.", "conduction_offset_eV": "The film's conduction edge less the substrate's.", "work_of_separation_J_per_m2": "The energy to part the interface into two relaxed slabs, with the film still strained.", "shortest_distance_across_A": "The shortest distance between an atom of the substrate and one of the film.", "interface_dipole_eV": "How far joining raises the film's levels against the substrate's, from where a common vacuum level puts them."}, "search": ["the learned potential PET-MAD, with D3's dispersion, relaxed 32 placings, and has a work of separation of 0.76 J/m² for this one", "SrTiO₃ ends, before relaxing and in one cell of its face, in O, SrTiO at 1.4 Å, O₂ at 2.8 Å (the cut goes through a plane of O₂, and leaves it partly filled, with O)", "ZnAs ends, before relaxing and in one cell of its face, in Zn₂, As₂ at 0.3 Å, As₂ at 1.4 Å, Zn₂ at 1.7 Å"], "other_endings": [], "bonding": "shortest distance across 1.82 Å (As–O, the film's atom first); contacts within 1.17 times their covalent radii and 0.7 Å of both atoms' shortest: As–O 2.3 per nm² at 1.82 Å, Zn–O 4.6 per nm² at 1.90–2.00 Å, As–Sr 2.3 per nm² at 3.19 Å", "structure": {"cell_A": [[0.0, 5.518, 0.0], [-7.804, 0.0, 0.0], [0.0, 0.0, 57.6]], "symbols": "O Sr Ti O O O Sr Ti O O O Sr Ti O O O Sr Ti O O O Sr Ti O O O Sr Ti O O O Sr Ti O O O Sr Ti O O O Sr Ti O O O Sr Ti O O O Sr Ti O O O Sr Ti O O O Sr Ti O O O Sr Ti O O Zn Zn As As As As Zn Zn Zn Zn As As As As Zn Zn Zn Zn As As As As Zn Zn Zn Zn As As As As Zn Zn Zn Zn As As As As Zn Zn Zn Zn As As As As Zn Zn Zn Zn As As As As Zn Zn", "substrate_atoms": 70, "positions_from_the_learned_potential_A": [[-1.95, 4.44, 7.09], [-3.9, 0.07, 8.18], [-1.95, 3.03, 8.12], [-3.9, 2.6, 8.0], [-1.95, 1.2, 9.41], [-1.95, 3.96, 9.67], [-3.9, 2.79, 10.95], [-1.95, 0.07, 10.9], [-3.9, 5.5, 10.91], [-1.95, 4.14, 12.29], [-1.95, 1.38, 12.29], [-3.9, 0.0, 13.67], [-1.95, 2.76, 13.67], [-3.9, 2.76, 13.67], [-1.95, 1.38, 15.05], [-1.95, 4.14, 15.05], [-3.9, 2.76, 16.43], [-1.95, 0.0, 16.43], [-3.9, 0.0, 16.43], [-1.95, 4.14, 17.81], [-1.95, 1.38, 17.81], [-3.9, 0.0, 19.19], [-1.95, 2.76, 19.19], [-3.9, 2.76, 19.19], [-2.01, 1.42, 20.7], [-1.96, 4.18, 20.57], [-3.88, 2.78, 21.88], [-1.93, 0.01, 21.97], [-3.91, 5.42, 22.13], [-1.72, 3.88, 23.21], [-1.89, 1.15, 23.61], [-3.9, 5.49, 24.7], [-2.0, 2.85, 24.66], [-3.92, 2.77, 24.51], [-1.97, 4.3, 25.78], [-5.85, 4.44, 7.09], [-7.8, 0.07, 8.18], [-5.85, 3.03, 8.12], [-7.8, 2.6, 8.0], [-5.85, 1.2, 9.41], [-5.85, 3.96, 9.67], [-7.8, 2.79, 10.95], [-5.85, 0.07, 10.9], [-7.8, 5.5, 10.91], [-5.85, 4.14, 12.29], [-5.85, 1.38, 12.29], [0.0, 0.0, 13.67], [-5.85, 2.76, 13.67], [0.0, 2.76, 13.67], [-5.85, 1.38, 15.05], [-5.85, 4.14, 15.05], [0.0, 2.76, 16.43], [-5.85, 0.0, 16.43], [0.0, 0.0, 16.43], [-5.85, 4.14, 17.81], [-5.85, 1.38, 17.81], [0.0, 0.0, 19.19], [-5.85, 2.76, 19.19], [0.0, 2.76, 19.19], [-5.79, 1.41, 20.68], [-5.85, 4.16, 20.6], [-7.8, 2.74, 21.81], [-5.87, 0.01, 21.94], [-7.8, 0.06, 21.93], [-6.11, 3.96, 23.31], [-5.92, 1.21, 23.6], [-0.0, 5.46, 24.74], [-5.86, 2.8, 24.64], [-7.78, 2.43, 25.29], [-5.77, 4.28, 25.95], [-3.86, 4.41, 49.83], [-5.79, 1.65, 49.82], [-2.12, 2.83, 50.5], [-7.54, 0.07, 50.51], [-3.49, 1.31, 49.16], [-6.16, 4.07, 49.16], [-1.53, 4.86, 48.92], [-0.32, 2.1, 48.92], [-3.9, 2.26, 46.91], [-5.75, 5.0, 46.91], [-2.07, 4.07, 46.63], [-7.58, 1.31, 46.64], [-3.67, 0.07, 45.59], [-5.99, 2.81, 45.58], [-1.83, 1.86, 45.32], [-0.01, 4.63, 45.31], [-3.91, 4.63, 43.32], [-5.74, 1.86, 43.32], [-2.09, 2.81, 43.05], [-7.57, 0.07, 43.04], [-3.67, 1.32, 41.98], [-6.0, 4.07, 41.98], [-1.84, 5.01, 41.7], [-0.03, 2.27, 41.7], [-3.93, 2.27, 39.71], [-5.74, 5.01, 39.71], [-2.09, 4.07, 39.43], [-7.57, 1.32, 39.44], [-3.67, 0.07, 38.37], [-5.99, 2.81, 38.36], [-1.83, 1.86, 38.1], [-0.01, 4.63, 38.09], [-3.91, 4.63, 36.1], [-5.74, 1.86, 36.09], [-2.09, 2.81, 35.83], [-7.57, 0.07, 35.82], [-3.67, 1.32, 34.76], [-6.0, 4.07, 34.76], [-1.84, 5.01, 34.48], [-0.03, 2.27, 34.48], [-3.93, 2.27, 32.49], [-5.74, 5.01, 32.49], [-2.09, 4.07, 32.21], [-7.57, 1.32, 32.22], [-3.69, 0.06, 31.22], [-6.01, 2.83, 31.11], [-1.85, 1.84, 30.94], [-0.04, 4.66, 30.88], [-4.0, 4.72, 29.01], [-5.67, 1.69, 28.98], [-2.17, 2.75, 28.68], [-7.61, 0.14, 28.52], [-3.71, 1.3, 27.51], [-6.04, 3.98, 27.75], [-1.99, 4.99, 27.58], [-0.11, 2.39, 27.35]], "relaxed_positions_A": [[-1.95, 4.44, 7.09], [-3.9, 0.07, 8.18], [-1.95, 3.03, 8.12], [-3.9, 2.6, 8.0], [-1.95, 1.2, 9.41], [-1.95, 3.96, 9.67], [-3.9, 2.79, 10.95], [-1.95, 0.07, 10.9], [-3.9, 5.5, 10.91], [-1.95, 4.14, 12.29], [-1.95, 1.38, 12.29], [-3.9, 0.0, 13.67], [-1.95, 2.76, 13.67], [-3.9, 2.76, 13.67], [-1.95, 1.38, 15.05], [-1.95, 4.14, 15.05], [-3.9, 2.76, 16.43], [-1.95, 0.0, 16.43], [-3.9, 0.0, 16.43], [-1.95, 4.14, 17.81], [-1.95, 1.38, 17.81], [-3.9, 0.0, 19.19], [-1.95, 2.76, 19.19], [-3.9, 2.76, 19.19], [-2.01, 1.44, 20.7], [-1.96, 4.2, 20.56], [-3.9, 2.77, 21.87], [-1.93, -0.01, 21.95], [-3.91, 5.43, 22.13], [-1.73, 3.89, 23.22], [-1.9, 1.17, 23.65], [-3.9, 5.45, 24.66], [-2.0, 2.83, 24.65], [-3.92, 2.79, 24.54], [-1.94, 4.3, 25.81], [-5.85, 4.44, 7.09], [-7.8, 0.07, 8.18], [-5.85, 3.03, 8.12], [-7.8, 2.6, 8.0], [-5.85, 1.2, 9.41], [-5.85, 3.96, 9.67], [-7.8, 2.79, 10.95], [-5.85, 0.07, 10.9], [-7.8, 5.5, 10.91], [-5.85, 4.14, 12.29], [-5.85, 1.38, 12.29], [0.0, 0.0, 13.67], [-5.85, 2.76, 13.67], [0.0, 2.76, 13.67], [-5.85, 1.38, 15.05], [-5.85, 4.14, 15.05], [0.0, 2.76, 16.43], [-5.85, 0.0, 16.43], [0.0, 0.0, 16.43], [-5.85, 4.14, 17.81], [-5.85, 1.38, 17.81], [0.0, 0.0, 19.19], [-5.85, 2.76, 19.19], [0.0, 2.76, 19.19], [-5.79, 1.42, 20.68], [-5.85, 4.17, 20.6], [-7.8, 2.72, 21.81], [-5.87, -0.01, 21.94], [-7.8, 0.07, 21.95], [-6.09, 3.98, 23.34], [-5.92, 1.23, 23.61], [-0.0, 5.44, 24.68], [-5.85, 2.78, 24.66], [-7.77, 2.4, 25.36], [-5.79, 4.33, 26.0], [-3.88, 4.44, 49.89], [-5.8, 1.68, 49.89], [-2.13, 2.85, 50.57], [-7.55, 0.1, 50.57], [-3.51, 1.33, 49.23], [-6.17, 4.09, 49.22], [-1.54, 4.88, 48.98], [-0.33, 2.13, 48.98], [-3.92, 2.28, 46.98], [-5.76, 5.03, 46.98], [-2.08, 4.1, 46.7], [-7.6, 1.34, 46.7], [-3.68, 0.09, 45.66], [-6.01, 2.84, 45.65], [-1.84, 1.88, 45.38], [-0.03, 4.66, 45.37], [-3.93, 4.66, 43.39], [-5.75, 1.89, 43.38], [-2.11, 2.84, 43.12], [-7.59, 0.09, 43.11], [-3.69, 1.34, 42.04], [-6.01, 4.09, 42.04], [-1.86, 5.04, 41.76], [-0.05, 2.3, 41.77], [-3.95, 2.3, 39.78], [-5.76, 5.04, 39.78], [-2.11, 4.09, 39.5], [-7.59, 1.34, 39.5], [-3.68, 0.09, 38.44], [-6.01, 2.84, 38.43], [-1.84, 1.88, 38.16], [-0.03, 4.66, 38.15], [-3.93, 4.66, 36.17], [-5.75, 1.89, 36.16], [-2.11, 2.84, 35.9], [-7.59, 0.09, 35.89], [-3.69, 1.34, 34.82], [-6.01, 4.09, 34.82], [-1.86, 5.04, 34.54], [-0.05, 2.3, 34.55], [-3.95, 2.3, 32.56], [-5.76, 5.04, 32.56], [-2.11, 4.09, 32.28], [-7.59, 1.34, 32.28], [-3.71, 0.09, 31.27], [-6.02, 2.84, 31.16], [-1.86, 1.86, 30.99], [-0.05, 4.68, 30.92], [-3.98, 4.76, 29.02], [-5.69, 1.69, 28.99], [-2.19, 2.78, 28.74], [-7.62, 0.14, 28.59], [-3.7, 1.32, 27.52], [-6.02, 4.0, 27.77], [-1.96, 5.0, 27.57], [-0.15, 2.41, 27.35]], "largest_force_eV_per_A": 0.021}, "notes_on_the_results": {"warnings": ["The slab of SrTiO₃ carries a field, by which its levels are put 0.30 eV lower at the interface than in its middle. The values are less sure for that.", "SrTiO₃'s bare levels, and so the dipole, are those of its partly filled plane, and may be far from a real surface's. So may the line-up, where the crystals hardly bond.", "The joined cell has next to no gap in r²SCAN, so the offsets depend on how the states there are filled.", "The comparison with measurements had no search of the whole zone, and took every spin–orbit shift from r²SCAN, so it doesn't test how the edges of ZnAs are found here."]}, "run_times": ["structure search with the learned potential PET-MAD and D3 (126 atoms): 317 s on 16 vCPUs (Intel Xeon).", "r²SCAN+rVV10 potentials and edges of a bulk crystal in our DFT code, 2 runs (5 to 16 atoms): 4 to 7 s each on 16 vCPUs (AMD EPYC).", "HSE06 band edges of a bulk crystal in our DFT code, 2 runs (5 to 16 atoms): 5 to 13 s each on 16 vCPUs (AMD EPYC, Intel Xeon).", "r²SCAN+rVV10 relaxation of a slab in our DFT code, 3 runs (56 to 126 atoms): 66 to 421 s each on 16 vCPUs (AMD EPYC, Intel Xeon).", "r²SCAN+rVV10 single point of a slab in our DFT code, 3 runs (56 to 126 atoms): 86 to 307 s each on 16 vCPUs (Intel Xeon).", "HSE06 band edges of SrTiO₃, at listed points and over the zone, in our DFT code (5 atoms): 12 s on 16 vCPUs (Intel Xeon).", "HSE06 band edges of ZnAs, at listed points and over the zone, in our DFT code (16 atoms): 15 s on 16 vCPUs (AMD EPYC)."]}